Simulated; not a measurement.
{"reaction": "Ru(Me-amd)2(CO)2 + SiH4 → Ru(Me-amd)(SiH3)(CO)2 + HMe-amd", "what": "Silylation in the gas: the SiH3 of SiH4 takes the place of Me-amd on Ru, and that leaves with its H.", "abbreviations": {"HMe-amd": "N,N'-dimethylacetamidine, C4H10N2", "Me-amd": "N,N'-dimethylacetamidinate, C4H9N2"}, "about": "One reaction of two uncharged molecules in the gas. The first is a precursor for atomic layer or chemical vapour deposition, a fragment of one or the product of its earlier exchanges, and the other a co-reactant, etchant, by-product or radical that it may meet. Such reactions run where doses overlap, and are only analogues of those on a surface. The reaction was listed by rule, so the same pair may react faster in another way, and its molecules may never have been made. Each is taken as a monomer, though some, such as BH3 and many of Al's, dimerise. Formulas show which atoms are joined, and no multiple bonds.", "method": {"program": "PySCF 2.15.1, in Gaussian basis sets with density fitting. Elements beyond Kr have scalar-relativistic core potentials, and lighter ones no relativity.", "search": "The learned potential OrbMol-v2 searched each molecule's shapes, conformers and spins. It sought the path from random guesses with the bonds half made, and by drawing the free molecules together, and followed each saddle down on both sides. Isomers of one complex are taken to interconvert freely.", "structures": "The lowest few forms of each molecule and the lowest path's saddles were relaxed in ωB97X-D3(BJ), in def2-TZVP with def2-SVP on C and H. So were that path's intermediates, and the reactants' complex and the deepest one where the potential binds them by over 34 kJ/mol, in one whole spin. That functional also gave the harmonic vibrations (by finite differences), the dipoles, the Mayer bond orders and the Hirshfeld charges, whose free atoms are spherical, spin-restricted Hartree–Fock ones. A structure that is marked as repeated is ωB97X-V's instead, as are its vibrations.", "energies": "Single points on those structures in def2-TZVPD, with no counterpoise correction. ωB97M-V is the main method, and each molecule has the spin that is lowest in it. Open shells are unrestricted, and so is a singlet saddle, pair's complex or molecule with a partly filled d shell, where ωB97X-D3(BJ) finds that lower. Those states were tested for stability only in that functional, from which the others start. The d⁰ molecules of Cr, Ru and Os were tested too, unless a doubt says otherwise, but are taken as open shells only where all four functionals prefer that by 8 kJ/mol or more, since exact exchange favours it. Other singlet molecules are restricted and untested. r²SCAN has no exact exchange, and usually puts barriers too low. Spin–orbit coupling is left out, but for the levels of free O, OH and halogen atoms, which are from separate first-order PBE0 runs in our DFT code.", "thermal_terms": "Ideal gases at 1 bar, of rigid rotors with unscaled harmonic vibrations, each in one conformer. The entropy of modes under about 100 cm⁻¹ is damped by Grimme's formula. All the methods share these terms.", "rates": "Transition-state theory from the free reactants over each saddle, with Eckart's tunnelling. That is in series with their meeting, as hard spheres 5 Å across, and with the products' parting, by detailed balance with such a meeting (or for a single product, with its falling apart at kT/h). They're forward rates, in the limit of high pressure, with any complex in a steady state. An error of 10 kJ/mol changes one eightfold at 300 °C. The shared entropies' error can be tenfold too, and isn't in the spread."}, "known_errors": ["Against measurements on small molecules, ωB97M-V missed three of our five marks. Its reaction enthalpies are off by 7 kJ/mol on average (8%) in 27 cases with no transition metal, which passed, and by 20 (24%) in 14 with one, which missed. Its 16 rates of abstraction are off threefold on average, which passed. Its 12 other rates are off twentyfold, and their changes between like cases by 106%, which missed. The worst are its only two of transition metals: Ti(NMe2)4 with NH3 is ten million times too slow, for no known reason, and Fe(CO)4 with H2, which changes spin, 20,000 times too fast. Its 20 activation energies are off by 7 kJ/mol (42%), which missed. In that order CCSD(T), which lacks that Ti case, is off by 6%, 16%, elevenfold, eightfold and 21%. Four more cases have no calculated rate. Nearly all the rates are of silanes and germanes, and none is of Mo, W, Ru, Rh or Ir, nor of an exchange between centres, a silylation, an addition to an oxo or a transfer of O.", "In 47 random cases with a rate, most of them small, a separate search from other random starts gave one over ten times higher in 1 (2%), by 300,000 times, and over ten times lower in 2.", "DFT refines only the potential's lowest saddle for a stage, unless that fails. "], "molecules": {"Ru(Me-amd)2(CO)2": {"spin": "singlet", "reacting_bonds": ["Ru–N 2.09 Å, order 0.52; summed over that group's 2 donor atoms, 1.02"], "charges_e": ["Ru +0.42"], "dipole_D": 4.55, "symmetry_number": 2}, "SiH4": {"spin": "singlet", "reacting_bonds": ["H–Si 1.48 Å, order 0.96"], "dipole_D": 0.0, "symmetry_number": 12}, "Ru(Me-amd)(SiH3)(CO)2": {"repeated": "So it was repeated in ωB97X-V, which gave any structure and vibrations here. ", "spin": "singlet", "reacting_bonds": ["Ru–Si 2.32 Å, order 1.08"], "charges_e": ["Ru +0.31"], "dipole_D": 4.24, "symmetry_number": 1}, "HMe-amd": {"spin": "singlet", "reacting_bonds": ["H–N 1.00 Å, order 0.97"], "dipole_D": 2.53, "symmetry_number": 1}}, "reaction_enthalpy_at_298_K_kJ_mol": {"ωB97M-V": 6.2, "PW6B95-D3(BJ)": 2.2, "PBE0-D3(BJ)": -3.4, "r²SCAN-D4": 4.7, "range": "9.6 kJ/mol, of values near zero", "signs": "differ"}, "of_which_zero_point_kJ_mol": 10.9, "reaction_entropy_at_298_K_J_mol_K": 51.3, "ωB97M-V_reaction_free_energy_at_1_bar_kJ_mol": {"100 °C": -14.0, "200 °C": -20.7, "300 °C": -27.7, "400 °C": -34.8}, "paths": [{"whole_spin": "singlet", "tries": 176, "path": "The lowest found. A lower one may exist.", "stages": [{"saddle_between": "the reactants' complex and the products' complex, by descents on the potential, whose saddle is like this one", "imaginary_mode_cm-1": "109i", "enthalpy_over_the_free_reactants_at_298_K_kJ_mol": {"ωB97M-V": 53.8, "PW6B95-D3(BJ)": 55.2, "PBE0-D3(BJ)": 44.2, "r²SCAN-D4": 49.2, "range": "11.0 kJ/mol, 22% of their mean size", "signs": "agree"}, "of_which_zero_point_kJ_mol": 9.3, "entropy_at_298_K_J_mol_K": -173.2, "parting": ["Ru–N 2.11 Å, order 0.51; summed over that group's 2 donor atoms, 0.56", "H–Si 1.66 Å, order 0.42"], "forming": ["Ru–Si 2.49 Å, order 0.63", "H–N 1.83 Å, order 0.04"], "other_bonds_between_the_two": ["Ru–H 1.68 Å, order 0.40"], "charge_on_the_first_reactants_atoms_e": 0.04, "structure_Å": "Ru 0.00 0.00 0.00; C -1.52 1.88 2.30; H -0.81 2.72 2.23; H -2.42 2.17 1.72; H -1.81 1.78 3.36; N -0.91 0.68 1.79; C -1.22 -0.55 2.20; C -2.05 -0.85 3.42; H -1.69 -0.28 4.28; H -2.03 -1.91 3.67; H -3.10 -0.56 3.24; N -0.73 -1.43 1.36; C -0.82 -2.86 1.40; H -1.49 -3.24 0.60; H 0.17 -3.32 1.24; H -1.20 -3.23 2.36; C -3.07 -0.39 -0.30; H -3.07 -0.10 0.76; H -4.00 0.02 -0.72; H -3.14 -1.49 -0.33; N -1.88 0.11 -0.95; C -1.95 0.56 -2.23; C -3.29 0.56 -2.94; H -3.98 1.29 -2.48; H -3.18 0.81 -4.00; H -3.77 -0.43 -2.88; N -0.86 0.99 -2.81; C -0.88 1.54 -4.14; H -1.16 0.81 -4.92; H -1.55 2.42 -4.24; H 0.14 1.89 -4.39; C 1.68 0.01 0.87; O 2.69 0.02 1.41; C 0.65 -1.07 -1.44; O 1.04 -1.75 -2.26; Si 0.43 2.40 -0.49; H 1.29 2.91 -1.60; H -0.89 3.08 -0.54; H 1.13 2.80 0.76; H 0.22 0.99 -1.34"}], "lowest_complexes_found": [{"what": "the products' complex", "enthalpy_over_the_free_reactants_at_298_K_kJ_mol": {"ωB97M-V": -94.8, "PW6B95-D3(BJ)": -89.9, "PBE0-D3(BJ)": -100.9, "r²SCAN-D4": -91.7, "range": "11.0 kJ/mol, 12% of their mean size", "signs": "agree"}, "entropy_at_298_K_J_mol_K": -155.5, "parting": ["Ru–N 2.17 Å, order 0.36", "H–Si 2.92 Å, order 0.00"], "forming": ["Ru–Si 2.36 Å, order 0.97", "H–N 1.02 Å, order 0.93"], "charge_on_the_first_reactants_atoms_e": 0.12}]}], "rates": {"°C": [100, 200, 300, 400], "log10_rate_constant_cm3_per_molecule_and_s": {"ωB97M-V": [-22.9, -21.0, -19.7, -18.8], "PW6B95-D3(BJ)": [-23.1, -21.2, -19.9, -18.9], "PBE0-D3(BJ)": [-21.6, -20.0, -18.9, -18.1], "r²SCAN-D4": [-22.3, -20.5, -19.3, -18.4], "range": [1.5, 1.2, 1.0, 0.8]}, "ωB97M-V_log10_chance_per_collision": [-13.5, -11.7, -10.4, -9.5], "ωB97M-V_limited_at_300_°C_by": "a saddle", "ωB97M-V_tunnelling_factor_at_the_highest_saddle": [1.0, 1.0, 1.0, 1.0]}, "run_times": ["search over shapes, conformers and spins, with the learned potential OrbMol-v2 (35 atoms): 506 s on 16 vCPUs (AMD EPYC).", "ωB97X-D3(BJ) relaxations and vibrations, and single points in four functionals, in PySCF (35 atoms): 7,007 s on 32 vCPUs (AMD EPYC).", "search over shapes, conformers and spins, with the learned potential OrbMol-v2, 3 runs (5 to 24 atoms): 13 to 266 s each on 4 vCPUs (AMD EPYC, Intel Xeon).", "ωB97X-D3(BJ) relaxations and vibrations, and single points in four functionals, in PySCF (5 atoms): 24 s on 4 vCPUs (AMD EPYC).", "ωB97X-D3(BJ) relaxations and vibrations, and single points in four functionals, in PySCF (24 atoms): 3,046 s on 16 vCPUs (AMD EPYC).", "ωB97X-D3(BJ) relaxations and vibrations, and single points in four functionals, in PySCF (16 atoms): 518 s on 8 vCPUs (Intel Xeon).", "search for a reaction's path, with the learned potential OrbMol-v2, 2 runs (40 atoms): 2,882 to 3,476 s each on 16 vCPUs (AMD EPYC).", "ωB97X-D3(BJ) saddle search and vibrations, and single points in four functionals, in PySCF (40 atoms): 9,093 s on 32 vCPUs (AMD EPYC).", "ωB97X-D3(BJ) relaxation of a complex, its vibrations, and single points in four functionals, in PySCF (40 atoms): 9,560 s on 32 vCPUs (AMD EPYC).", "ωB97X-V relaxations and vibrations, and single points in four functionals, in PySCF (24 atoms): 3,823 s on 32 vCPUs (AMD EPYC)."]}